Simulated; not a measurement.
{"formula": "Ra4PbSe5", "space_group": "I4", "property": "orbital make-up of the electronic states", "method": {"name": "r²SCAN+rVV10, with Löwdin's projections of the states", "program": "our DFT code", "known_error": "In our tests on 61 crystals, our DFT code and VASP agreed within 0.05 eV on a centre and 1 point on a share nine times in ten, but another choice of orbitals often changes a share by 10 to 60% of itself, and typically moves a centre by 0.1 eV, or by 0.3 for an early metal's d and 0.7 for a metal's p."}, "notes": ["Our DFT code projects the states on free atoms' orbitals, made orthogonal by Löwdin's method, and our own script averages over energy, so counts and shares are approximate.", "A shell's centre is the mean energy of the middle 80% of its filled states, over all its element's atoms, and its marks are the means around their 10% and 90% points. Its count includes its share of the bonds, so a formally empty shell has one too.", "Energies are from the valence-band top, and states are counted down to −17 eV. A shell may have gaps between its marks, so its centre is a mean and needn't be a level. Weight in a distant band can pull a mark far out, and the centre too.", "The shares of the highest filled and the lowest empty state are means over any states that are degenerate with them. Those within 0.3 eV can differ, since a flatter band nearby can outweigh that state.", "The rest of the states lies in shells that aren't named, such as most elements' outer s, or in no orbital, as between the atoms. Most metals' empty p shells aren't projected on, so their neighbours' counts and shares take in part of that weight.", "The empty d shell of Ra is projected on for the shares, and not for the counts.", "The d shell of Ra is wide enough to take in part of the neighbours' states, so its weight in the filled states can be too high.", "These states are calculated without spin–orbit coupling, which would split Pb 6p and Se 4p.", "The remaining notes are on the crystal's structure and ground state.", "Nearly all the compounds of Ra from which the hull is built are copies of like elements' compounds, so a missing competing phase is likelier than usual.", "The gap in r²SCAN+rVV10 is typically 20 to 30% too narrow, by our tests.", "With spin–orbit coupling a gap in r²SCAN+rVV10 is usually too narrow, so it needn't be nearer the real one than the gap without."], "structure": {"cell": {"a": 10.551, "c": 6.753}, "sites": [["Ra", "8c", 0.0993, 0.2985, 0], ["Pb", "2a", 0, 0, 0.4731], ["Se", "2a", 0, 0, 0.0519], ["Se", "8c", 0.0959, 0.2898, 0.4994]], "relaxed_in": "r²SCAN+rVV10", "starting_structure": "a guess, made by putting other elements into another crystal's structure, with its cell estimated from like compounds, by learned potentials and a fit to DFT's volumes"}, "values": {"filled_shells": {"Pb 6s": {"electrons_per_atom": 1.9, "centre_eV": -6.69, "lower_mark_eV": -8.2, "upper_mark_eV": -2.4}, "Pb 6p": {"electrons_per_atom": 1.7, "centre_eV": null, "lower_mark_eV": null, "upper_mark_eV": -1.0}, "Se 4p": {"electrons_per_atom": 5.3, "centre_eV": -0.85, "lower_mark_eV": -2.1, "upper_mark_eV": -0.2}}, "shares_within_0.3_eV_of_the_valence_band_top_percent": {"Se 4p": 82, "Ra 6d": 8, "Pb 6s": 5, "Pb 6p": 1, "the rest": 4}, "shares_within_0.3_eV_of_the_conduction_band_bottom_percent": {"Ra 6d": 57, "Pb 6p": 29, "Se 4p": 6, "Pb 6s": 1, "the rest": 7}, "shares_of_the_highest_filled_state_percent": {"Se 4p": 84, "Pb 6s": 7, "Ra 6d": 5, "Pb 6p": 1, "the rest": 3}, "shares_of_the_lowest_empty_state_percent": {"Ra 6d": 97, "Se 4p": 1, "the rest": 2}}, "ground_state": {"method": "r²SCAN+rVV10", "program": "our DFT code", "energy_above_hull_meV_per_atom": 17, "magnetic_order": "none"}, "notes_on_the_results": {"notes": ["Part of Pb 6p lies far down, among the s bands, which pull its lower mark down to −9.5 eV, and can pull its centre too, which comes out at −2.20 eV, so neither is given as a value."]}, "run_times": {"this_property": ["Our DFT code, r²SCAN+rVV10 single point with density of states, 2 runs (10 atoms, 5×5×5 k-mesh, 10×10×10 k-mesh for the density of states): 2.1 min each on 16 vCPUs (Intel Xeon).", "Of these, the runs added for the analysis of the shells (methods run: r²SCAN+rVV10) used 34 vCPU-minutes.", "Of these, the runs added for the analysis of the band edges (methods run: r²SCAN+rVV10) used 33 vCPU-minutes.", "A calculation may also rest on runs that weren't added for it."]}}